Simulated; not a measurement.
{"property": "binding of a point defect to a dislocation", "host": "Mo", "host_structure": "bcc", "dislocation": "1/2⟨111⟩ 71° mixed dislocation", "burgers_vector": "1/2⟨111⟩, 2.71 Å long", "line": "⟨111⟩", "glide_plane": "{110}", "defect": "Ta in place of Mo", "series": ["Substitutes for Mo, and its vacancy, at the 1/2⟨111⟩ 71° mixed dislocation in Mo, by defect", "Ta in place of Mo at the dislocations of Mo, by dislocation", "Substitutional Ta at the 1/2⟨111⟩ 71° mixed dislocation in bcc elements, by host"], "definition": "The defect's energy in the perfect crystal less that at its best place found at the core, each over the same cell without it, so that a positive value means attraction. The defect is defined by the atoms added and removed, and may take any shape.", "cell": "A periodic cell of 609 atoms, 8.1 Å long along the line, has two straight dislocations of opposite sign. Each lies 22 Å from the nearest other, and the cell was strained to cancel its mean normal stresses across the line, which leaves shear stresses of up to 0.6 GPa. One dislocation takes the defect.", "method": "Plane-wave PAW DFT in our DFT code, at 0 K, with no vibrations or spin–orbit coupling. Every run has a cutoff of 330 eV (the middle of its fade, and below the program's default for many elements) and Gaussian smearing of 0.25 eV. PBEsol relaxed the structures, at its own lattice. The values in r²SCAN and RPBE are single points on those, scaled to each one's own volume. Each supercell's energy follows our DFT code's search for lower electronic states, magnetic ones included. The reference is a perfect supercell of 216 atoms with the same length along the line. Forces are under 0.02 eV/Å, with the atoms over 11 Å across the line from the defect held, on a 1×1×2 k-mesh that is shifted by a quarter step. Half-shifted meshes of 2×2×8 and 3×3×8 in the two cells, run from the same moments with no new search, change PBEsol's binding by +0.06 eV, which is added to each method's value. They also decide between places within 0.08 eV.", "search": "At the core the learned potential PET-MAD made 33 relaxations, from unlike sites and from random leaps. DFT relaxed 5 structures: the lowest of those and some sites picked for their strain or bonding. The perfect crystal was searched likewise, with 1 in DFT.", "known_errors": "This kind of calculation narrowly missed its check against measurements. r²SCAN gave 9 of 13 bindings within a factor of 1.5 (median error 18%), while H in Al, N in Fe, O in Ta and Ag in Al were 36 to 70% too weak. Differences between like cases had 13 of 16 signs right, but a median error of 53%, where 50% was allowed. That covers only the hosts Al, Fe, Ni, Cu, Ag, Ta and W. In a test with embedded-atom potentials, this cell bound a vacancy 9% more strongly in W and 9% more strongly in Fe than a cell over twice as wide. In 5 DFT repeats, a line at least half as long again changed the binding by 0.015 eV (3%) on average. In 11 random cases, a search twice as wide and from another seed changed none by over 0.03 eV (3%). On nine bindings in Al, Cu, Mo and W, eight of them in smaller cells, r²SCAN in VASP differed by 0.012 eV (2%) on average, and by at most 0.035 eV (9%). On 27 in Al, Nb and Ta it differed by 0.029 eV (4%) on average, and most for Fe, whose moments differed too: by 0.12 eV (14%) in Ta, and by 0.23 eV in Nb, where our DFT code found no binding. In 58 tests of r²SCAN, PBEsol and RPBE on small cells, these settings gave forces within 0.5% of those at 600 eV with the default cores.", "binding_energy_eV": {"PBEsol": 0.17, "r²SCAN": 0.18, "RPBE": 0.17}, "agreement": "All find attraction. They span 0.01 eV, or 6% of their mean size.", "by_place": {"about": "PBEsol's binding at each unlike place that it relaxed, on the relaxations' mesh, plus the finer meshes' change of the best place's binding. So the other rows can be 0.1 eV off.", "columns": ["x from the core's middle (Å)", "y", "the clean site's volume (% over the crystal's)", "nearest atoms", "binding (eV)"], "rows": [[-1.5, 1.9, 12.4, "12 Mo at 2.72–3.31 Å", 0.17], [0.0, 4.0, 7.5, "14 Mo at 2.73–3.25 Å", 0.12], [-18.5, 0.2, 0.0, "14 Mo at 2.73–3.14 Å", 0.04, "between the dislocations"], [0.0, -2.8, -4.9, "14 Mo at 2.61–3.09 Å", -0.17], [1.2, -0.4, -3.1, "10 Mo at 2.49–3.04 Å", -0.37]]}, "structures_in_PBEsol": {"about": "Of the main states. Atoms are given in Å from the guest, with z along the line, and at the core y normal to {110}. The crystal's nearest neighbours are 2.71 Å apart. A Löwdin charge depends on its basis, and suits only a comparison of the two places.", "clean_core": {"atoms_unlike_the_crystal's_by_common_neighbour_analysis_in_2.71_ang_of_line": {"other": 4}}, "at_the_core": {"ang_from_the_core's_middle": 2.4, "side": "away from the extra half-plane (stretched)", "clean_site's_Voronoi_volume_percent_over_the_crystal's": 12.4, "nearest_atoms": "12 Mo at 2.72–3.31 Å", "ang_off_its_site": 0.06, "host_atoms_that_moved_over_0.3_bonds": 0, "Lowdin_charge_e": 0.08, "moment_added_to_the_cell_muB": 0.0, "atoms": ["Ta 0.00 0.00 0.00", "Mo -1.27 2.21 0.93", "Mo 0.35 -2.42 -1.20", "Mo 1.53 2.13 -0.78", "Mo -0.04 0.02 -2.74", "Mo -0.04 0.03 2.74", "Mo 0.33 -2.40 1.53", "Mo -2.83 0.13 -0.99", "Mo -2.00 -2.19 0.70", "Mo -1.26 2.19 -1.79", "Mo 1.51 2.10 1.95", "Mo -2.81 0.13 1.72", "Mo 3.09 0.05 1.20", "Mo 3.08 0.05 -1.51", "Mo 2.63 -2.34 -0.33", "Mo -1.99 -2.18 -2.00"]}, "in_the_perfect_crystal": {"nearest_atoms": "14 Mo at 2.73–3.14 Å", "ang_off_its_site": 0.0, "host_atoms_that_moved_over_0.3_bonds": 0, "Lowdin_charge_e": 0.04, "moment_added_to_the_cell_muB": 0.0, "atoms": ["Ta 0.00 0.00 0.00", "Mo -1.29 2.23 0.91", "Mo -2.58 0.00 -0.91", "Mo 2.58 0.00 0.91", "Mo 1.29 -2.23 -0.91", "Mo -1.29 -2.23 0.91", "Mo 1.29 2.23 -0.91", "Mo 0.00 0.00 -2.73", "Mo 0.00 0.00 2.73", "Mo -2.56 0.00 1.81", "Mo 2.56 0.00 -1.81", "Mo -1.28 -2.22 -1.81", "Mo 1.28 -2.22 1.81", "Mo -1.28 2.22 -1.81", "Mo 1.28 2.22 1.81"]}}, "run_times": ["PBEsol relaxation of the host alone in the dipole's cell, with a search for lower electronic states, in our DFT code (609 atoms): 175 s on one H200.", "a search of a defect's sites and shapes, with the learned potential PET-MAD, 2 runs (216 to 609 atoms): 46 to 123 s each on 16 vCPUs (AMD EPYC).", "PBEsol relaxation of the defect in the dipole's cell, with a search for lower electronic states, in our DFT code, 4 runs (609 atoms): 157 to 177 s each on one H200.", "PBEsol relaxation of the defect in the dipole's cell, with a search for lower electronic states, in our DFT code (609 atoms): 179 s on one H100.", "PBEsol single point of the host alone in the dipole's cell, on a finer mesh, in our DFT code (609 atoms): 94 s on one H100.", "PBEsol single point of the defect in the dipole's cell, on a finer mesh, in our DFT code, 2 runs (609 atoms): 87 to 91 s each on one H200.", "r²SCAN single point of the defect in the dipole's cell, with a search for lower electronic states, in our DFT code (609 atoms): 256 s on one H200.", "r²SCAN single point of the host alone in the dipole's cell, with a search for lower electronic states, in our DFT code (609 atoms): 256 s on one H100.", "RPBE single point of the defect in the dipole's cell, with a search for lower electronic states, in our DFT code (609 atoms): 141 s on one H200.", "RPBE single point of the host alone in the dipole's cell, with a search for lower electronic states, in our DFT code (609 atoms): 140 s on one H200.", "PBEsol relaxation of the host alone in the perfect supercell, with a search for lower electronic states, in our DFT code (216 atoms): 694 s on 16 vCPUs (AMD EPYC).", "PBEsol relaxation of the defect in the perfect supercell, with a search for lower electronic states, in our DFT code (216 atoms): 723 s on 16 vCPUs (AMD EPYC).", "PBEsol single point of the host alone in the perfect supercell, on a finer mesh, in our DFT code (216 atoms): 24 s on one H100.", "PBEsol single point of the defect in the perfect supercell, on a finer mesh, in our DFT code (216 atoms): 28 s on one H200.", "r²SCAN single point of the defect in the perfect supercell, with a search for lower electronic states, in our DFT code (216 atoms): 1,281 s on 16 vCPUs (AMD EPYC).", "r²SCAN single point of the host alone in the perfect supercell, with a search for lower electronic states, in our DFT code (216 atoms): 1,395 s on 16 vCPUs (AMD EPYC).", "RPBE single point of the defect in the perfect supercell, with a search for lower electronic states, in our DFT code (216 atoms): 692 s on 16 vCPUs (AMD EPYC).", "RPBE single point of the host alone in the perfect supercell, with a search for lower electronic states, in our DFT code (216 atoms): 748 s on 16 vCPUs (AMD EPYC)."]}